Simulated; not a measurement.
{"formula": "Mg13In16", "space_group": "I-43m", "property": "Bader charges", "method": {"name": "r²SCAN, with Bader's analysis of the density", "program": "our DFT code", "known_error": "In our tests on over 100 crystals, our DFT code's and VASP's mean charges of an element differed by 0.01 e in the median, and by about 0.3 e at most, in perchlorates, where our DFT code's match a calculation with all the electrons."}, "notes": ["Sites are numbered by element in the order of the structure's list, and are given only where an element's atoms differ by 0.05 e or more.", "A Bader charge is not an oxidation state: in a salt it's usually smaller, and in an alloy it also counts how the atoms share the space.", "Our own script averages the atoms' charges, and gives any maximum of the density on a bond between two like atoms of a non-metal or metalloid to those atoms.", "Electrons between the atoms, as in an electride, count as an atom's unless the density has a maximum there."], "structure": {"cell": {"a": 11.129}, "sites": [["Mg", "2a", 0, 0, 0], ["Mg", "24g", 0.1402, 0.1402, 0.4487], ["In", "8c", 0.168, 0.168, 0.168], ["In", "24g", 0.0955, 0.0955, 0.709]], "relaxed_in": "r²SCAN", "starting_structure": "a guess, made by putting other elements into another crystal's structure, and relaxing or resizing it with learned potentials"}, "values": {"mean_charges_e": {"Mg": 1.34, "In": -1.09}, "charges_of_unlike_sites_e": {"In1": -0.54, "In2": -1.27}, "mean_basin_volumes_Å3": {"Mg": 9.5, "In": 35.4}}, "ground_state": {"method": "r²SCAN", "program": "our DFT code", "energy_above_hull_meV_per_atom": 53, "magnetic_order": "none"}, "run_times": {"this_property": ["Our DFT code, r²SCAN single point with Bader charges (29 atoms, 5×5×5 k-mesh): 21 s on 16 vCPUs (Intel Xeon)."]}}